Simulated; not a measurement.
{"property": "binding of a point defect to a dislocation", "host": "Nb", "host_structure": "bcc", "dislocation": "1/2⟨111⟩ 71° mixed dislocation", "burgers_vector": "1/2⟨111⟩, 2.83 Å long", "line": "⟨111⟩", "glide_plane": "{110}", "defect": "Os in place of Nb", "series": ["Substitutes for Nb, and its vacancy, at the 1/2⟨111⟩ 71° mixed dislocation in Nb, by defect", "Os in place of Nb at the dislocations of Nb, by dislocation", "Substitutional Os at the 1/2⟨111⟩ 71° mixed dislocation in bcc elements, by host"], "definition": "The defect's energy in the perfect crystal less that at its best place found at the core, each over the same cell without it, so that a positive value means attraction. The defect is defined by the atoms added and removed, and may take any shape.", "cell": "A periodic cell of 414 atoms, 8.5 Å long along the line, has two straight dislocations of opposite sign. Each lies 19 Å from the nearest other, and the cell was strained to cancel its mean normal stresses across the line, which leaves shear stresses of up to 0.2 GPa. One dislocation takes the defect.", "method": "Plane-wave PAW DFT in our DFT code, at 0 K, with no vibrations or spin–orbit coupling. Every run has a cutoff of 330 eV (the middle of its fade, and below the program's default for many elements) and Gaussian smearing of 0.25 eV. PBEsol relaxed the structures, at its own lattice. The values in r²SCAN and RPBE are single points on those, scaled to each one's own volume. Each supercell's energy follows our DFT code's search for lower electronic states, magnetic ones included. The reference is a perfect supercell of 216 atoms with the same length along the line. Forces are under 0.02 eV/Å, with the atoms over 11 Å across the line from the defect held, on a 1×1×2 k-mesh that is shifted by a quarter step. Half-shifted meshes of 2×2×7 and 3×3×7 in the two cells, run from the same moments with no new search, change PBEsol's binding by +0.05 eV, which is added to each method's value. They also decide between places within 0.08 eV.", "search": "At the core the learned potential PET-MAD made 32 relaxations, from unlike sites and from random leaps. DFT relaxed 4 structures: the lowest of those and some sites picked for their strain or bonding. The perfect crystal was searched likewise, with 1 in DFT.", "known_errors": "This kind of calculation narrowly missed its check against measurements. r²SCAN gave 9 of 13 bindings within a factor of 1.5 (median error 18%), while H in Al, N in Fe, O in Ta and Ag in Al were 36 to 70% too weak. Differences between like cases had 13 of 16 signs right, but a median error of 53%, where 50% was allowed. That covers only the hosts Al, Fe, Ni, Cu, Ag, Ta and W. In a test with embedded-atom potentials, this cell bound a vacancy 14% more strongly in W and 15% more strongly in Fe than a cell over twice as wide. In 5 DFT repeats, a line at least half as long again changed the binding by 0.015 eV (3%) on average. In 11 random cases, a search twice as wide and from another seed changed none by over 0.03 eV (3%). On nine bindings in Al, Cu, Mo and W, eight of them in smaller cells, r²SCAN in VASP differed by 0.012 eV (2%) on average, and by at most 0.035 eV (9%). On 27 in Al, Nb and Ta it differed by 0.029 eV (4%) on average, and most for Fe, whose moments differed too: by 0.12 eV (14%) in Ta, and by 0.23 eV in Nb, where our DFT code found no binding. In 58 tests of r²SCAN, PBEsol and RPBE on small cells, these settings gave forces within 0.5% of those at 600 eV with the default cores.", "doubts": ["Some of these results are doubtful; see the notes after them."], "binding_energy_eV": {"PBEsol": 0.01, "r²SCAN": 0.02, "RPBE": 0.06}, "agreement": "At least one is within 0.03 eV of zero, so the sign is unsure. They span 0.05 eV, or 167% of their mean size.", "by_place": {"about": "PBEsol's binding at each unlike place that it relaxed, on the relaxations' mesh, plus the finer meshes' change of the best place's binding. So the other rows can be 0.1 eV off.", "columns": ["x from the core's middle (Å)", "y", "the clean site's volume (% over the crystal's)", "nearest atoms", "binding (eV)"], "rows": [[1.2, -0.8, -4.1, "10 Nb at 2.52–3.11 Å", 0.01], [14.1, 0.1, -0.1, "14 Nb at 2.78–3.27 Å", -0.03, "between the dislocations"], [1.3, -5.4, -1.7, "14 Nb at 2.70–3.28 Å", -0.06], [1.8, 2.0, 10.0, "11 Nb at 2.66–3.31 Å", -0.69]]}, "structures_in_PBEsol": {"about": "Of the main states. Atoms are given in Å from the guest, with z along the line, and at the core y normal to {110}. The crystal's nearest neighbours are 2.83 Å apart. A Löwdin charge depends on its basis, and suits only a comparison of the two places.", "clean_core": {"atoms_unlike_the_crystal's_by_common_neighbour_analysis_in_2.83_ang_of_line": {"other": 4}}, "at_the_core": {"ang_from_the_core's_middle": 1.5, "side": "the extra half-plane's (compressed)", "clean_site's_Voronoi_volume_percent_over_the_crystal's": -4.1, "nearest_atoms": "10 Nb at 2.52–3.11 Å", "ang_off_its_site": 0.13, "host_atoms_that_moved_over_0.3_bonds": 0, "Lowdin_charge_e": 0.21, "moment_added_to_the_cell_muB": 0.0, "atoms": ["Os 0.00 0.00 0.00", "Nb -2.34 0.18 -0.91", "Nb 2.36 0.38 0.83", "Nb 1.33 -2.14 -0.98", "Nb -1.21 -2.24 0.95", "Nb -0.02 0.08 -2.79", "Nb -0.01 0.09 2.80", "Nb 0.26 2.52 -1.20", "Nb 0.23 2.56 1.55", "Nb -2.37 0.16 1.87", "Nb 2.38 0.38 -1.97", "Nb 1.36 -2.18 1.84", "Nb -1.24 -2.27 -1.87", "Nb -2.83 2.66 0.32"]}, "in_the_perfect_crystal": {"nearest_atoms": "14 Nb at 2.78–3.26 Å", "ang_off_its_site": 0.0, "host_atoms_that_moved_over_0.3_bonds": 0, "Lowdin_charge_e": 0.2, "moment_added_to_the_cell_muB": 0.0, "atoms": ["Os 0.00 0.00 0.00", "Nb -1.31 -2.27 0.93", "Nb 1.31 2.27 -0.93", "Nb -2.62 0.00 -0.93", "Nb 2.62 0.00 0.93", "Nb 1.31 -2.27 -0.93", "Nb -1.31 2.27 0.93", "Nb 0.00 0.00 2.78", "Nb 0.00 0.00 -2.78", "Nb -1.33 -2.30 -1.88", "Nb 1.33 2.30 1.88", "Nb 1.33 -2.30 1.89", "Nb -1.33 2.31 -1.89", "Nb -2.66 0.00 1.89", "Nb 2.66 0.00 -1.89"]}}, "notes_on_the_results": {"doubts": ["The defect is hardly bound or is repelled, so the value is only that of the best place tried, 1 Å from the core's middle, and would tend to zero farther out."]}, "run_times": ["PBEsol relaxation of the host alone in the dipole's cell, with a search for lower electronic states, in our DFT code (414 atoms): 89 s on one H100.", "a search of a defect's sites and shapes, with the learned potential PET-MAD, 2 runs (216 to 414 atoms): 101 to 133 s each on 16 vCPUs (AMD EPYC, AMD EPYC 9755).", "PBEsol relaxation of the defect in the dipole's cell, with a search for lower electronic states, in our DFT code, 4 runs (414 atoms): 93 to 105 s each on one H100.", "PBEsol single point of the host alone in the dipole's cell, on a finer mesh, in our DFT code (414 atoms): 35 s on one H100.", "PBEsol single point of the defect in the dipole's cell, on a finer mesh, in our DFT code, 2 runs (414 atoms): 30 to 39 s each on one H100.", "r²SCAN single point of the defect in the dipole's cell, with a search for lower electronic states, in our DFT code (414 atoms): 155 s on one H100.", "r²SCAN single point of the host alone in the dipole's cell, with a search for lower electronic states, in our DFT code (414 atoms): 125 s on one H100.", "RPBE single point of the defect in the dipole's cell, with a search for lower electronic states, in our DFT code (414 atoms): 103 s on one H100.", "RPBE single point of the host alone in the dipole's cell, with a search for lower electronic states, in our DFT code (414 atoms): 71 s on one H100.", "PBEsol relaxation of the host alone in the perfect supercell, with a search for lower electronic states, in our DFT code (216 atoms): 707 s on 16 vCPUs (AMD EPYC).", "PBEsol relaxation of the defect in the perfect supercell, with a search for lower electronic states, in our DFT code (216 atoms): 28 s on one H100.", "PBEsol single point of the host alone in the perfect supercell, on a finer mesh, in our DFT code (216 atoms): 22 s on one H200.", "PBEsol single point of the defect in the perfect supercell, on a finer mesh, in our DFT code (216 atoms): 20 s on one H100.", "r²SCAN single point of the defect in the perfect supercell, with a search for lower electronic states, in our DFT code (216 atoms): 42 s on one H100.", "r²SCAN single point of the host alone in the perfect supercell, with a search for lower electronic states, in our DFT code (216 atoms): 1,597 s on 16 vCPUs (AMD EPYC).", "RPBE single point of the defect in the perfect supercell, with a search for lower electronic states, in our DFT code (216 atoms): 26 s on one H100.", "RPBE single point of the host alone in the perfect supercell, with a search for lower electronic states, in our DFT code (216 atoms): 891 s on 16 vCPUs (AMD EPYC)."]}